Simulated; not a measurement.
{"material": "I4/m Hf₅Te₄(110) on P-3m1 AgScSe₂(10-14)", "family": "metals on semiconductors and insulators", "design": {"substrate": "AgScSe2", "film": "Hf5Te4", "fit": 1}, "method": "One abrupt interface between two stoichiometric slabs in vacuum, at 0 K, with the film strained to the substrate. Indices are on the axes of each space group's standard setting. Each crystal was relaxed beforehand in r²SCAN+rVV10 in VASP. The learned potential PET-MAD ranked its faces and endings, and with D3 chose the arrangement, and but for magnetic metals and some other magnets set the film's thinning and inner displacements and each slab's far face, which DFT holds as they are. r²SCAN+rVV10 in our DFT code (PAW, 480 eV, dipole correction) relaxed up to 6 Å on each side of the interface, and the same atoms of each slab alone, for up to three pairs of endings. The values are those of the pair with the highest work of separation less the cost of its two cuts, which is the potential's less what the bare slabs gain in DFT. Band edges are those of the unstrained bulk crystals in HSE06, plus any spin–orbit shift from r²SCAN in VASP, lined up by the atoms' potentials in each slab's middle, and followed to the interface along any field there.", "check_against_measurements": {"summary": "The barriers were compared with published measurements on 249 pairs, whatever face was measured and with a pair's two barriers related by its measured gap, and were 0.45 eV off for electrons and 0.53 for holes (root mean square), with the largest misses on wide gaps. Their differences between two substrates under one metal beat predicting none, though for electrons only narrowly without the gaps of over 5 eV, but those between two metals on one substrate didn't: they were 0.44 eV off against 0.38, though 70% of those measured at 0.2 eV or more had the right sign. The works were compared with those of 62 pairs, mostly from liquid drops on ceramics or glass and then raised by 28% (the median by which the solid metals' calculated surface energies exceed their liquids' measured surface tensions), and were 0.76 J/m² too high on average, most of all on nitrides, SiC and diamond, and their differences were worse than predicting none (1.04 against 0.54 J/m²). The dipole is unchecked. Where two metals' barriers were calculated to differ by 0.65 eV or more, the measured difference was typically a third of that, so a ranking of metals is the calculation's, and may not hold in real contacts. The 25 electron barriers that were calculated at 0.6 eV or less, with 1.5 eV or more for holes, were 0.5 eV too low on average. About a fifth of the library was added after this comparison: most of its magnets, ordered alloys and semimetals, every crystal of over 24 atoms, and those with Pr, Nd or a noble gas. Eleven electron barriers with those metals, seven of them Cr's, were then 0.77 eV off, or 0.43 without Cr on BN, which was 2.2 eV too low. Three more were stopped unfinished.", "properties": {"electron barrier": {"bar": "missed, with an error in a change of substrate of 0.63 eV, against a bar of 0.40 and 1.31 for predicting no change", "least_change_taken_as_resolved": "0.65 eV"}, "hole barrier": {"bar": "missed, with an error in a change of substrate of 0.80 eV, against a bar of 0.40 and 1.71 for predicting no change", "least_change_taken_as_resolved": "0.8 eV"}}, "failed": {"a barrier's change between two metals on one substrate": "an error of 0.44 eV, against a bar of 0.40 and 0.38 for predicting no change", "work of separation": "an error in a change of 1.04 J/m², against a bar of 0.45 and 0.54 for predicting no change"}}, "known_limit": "Against measurements of liquid metals on crystals with a gap, this method's works of separation did worse than predicting no change. They are those of ideal, clean faces, and can be many times the measured ones, above all on diamond, SiC and nitrides.", "warnings": ["Nothing tests how far the two crystals would react in time, or whether this interface could be grown. Other faces, endings or oxygen contents can give very different values."], "caution": "Some of these results are doubtful; see the notes after them.", "substrate": {"formula": "AgScSe2", "space_group": "P-3m1", "lattice_lengths_A": [3.885, 3.885, 6.591], "face": "(10-14)", "cells_in_the_ending": 1, "outer_planes_before_relaxing": "Se, AgSc at 0.9 Å, Se₂ at 1.6 Å, AgSc at 2.4 Å (the cut goes through a plane of Se₂, and leaves it partly filled, with Se)", "on_the_relaxed_bare_face": "each element's outermost atom lies at a depth of 0.0 Å for Se, 1.0 Å for Sc and 2.4 Å for Ag", "hse06_gap_eV": 1.35, "r2scan_rvv10_gap_without_spin_orbit_coupling_eV": 0.91, "spin_orbit_coupling_included": true, "bare_ionisation_energy_eV": 5.97, "bare_electron_affinity_eV": 4.62}, "film": {"formula": "Hf5Te4", "space_group": "I4/m", "lattice_lengths_A": [10.664, 10.664, 3.773], "face": "(110)", "cells_in_the_ending": 1, "outer_planes_before_relaxing": "HfTe, Te at 0.8 Å, Hf at 2.1 Å, Hf at 2.5 Å", "on_the_relaxed_bare_face": "each element's outermost atom lies at a depth of 0.0 Å for Te and 0.4 Å for Hf", "note": "The lattice lengths are the unstrained crystal's, and the bare levels the strained film's.", "bare_work_function_eV": 3.55}, "fit": "2 cells of Hf₅Te₄(110) on 1 of AgScSe₂(10-14), with [001] along [1-210], in 58.2 Å² and 96 atoms; the film is strained by +3.0% and −0.6% in the plane and −0.7% along its normal", "values": {"electron_barrier_eV": 1.46, "hole_barrier_eV": -0.11, "work_of_separation_J_per_m2": 0.91, "shortest_distance_across_A": 2.52, "interface_dipole_eV": -2.53}, "standard_errors": {"electron_barrier_eV": 0.2, "hole_barrier_eV": 0.2, "interface_dipole_eV": 0.2}, "definitions": {"electron_barrier_eV": "The substrate's conduction edge less the Fermi level.", "hole_barrier_eV": "The Fermi level less the substrate's valence edge.", "work_of_separation_J_per_m2": "The energy to part the interface into two relaxed slabs, with the film still strained.", "shortest_distance_across_A": "The shortest distance between an atom of the substrate and one of the film.", "interface_dipole_eV": "How far joining raises the film's levels against the substrate's, from where a common vacuum level puts them.", "standard_errors": "Rough allowances for tied endings, a field in a slab, charge in r²SCAN's bands or a semimetal's gap on the k-mesh. They aren't statistical, and leave out the method's own error."}, "search": ["the learned potential PET-MAD, with D3's dispersion, relaxed 32 placings, and has a work of separation of 1.08 J/m² for this one", "AgScSe₂ ends, before relaxing and in one cell of its face, in Se, AgSc at 0.9 Å, Se₂ at 1.6 Å, AgSc at 2.4 Å (the cut goes through a plane of Se₂, and leaves it partly filled, with Se)", "Hf₅Te₄ ends, before relaxing and in one cell of its face, in HfTe, Te at 0.8 Å, Hf at 2.1 Å, Hf at 2.5 Å"], "other_endings": [], "bonding": "shortest distance across 2.52 Å (Hf–Se, the film's atom first); contacts within 1.17 times their covalent radii and 0.7 Å of both atoms' shortest: Hf–Se 1.7 per nm² at 2.52 Å, Hf–Ag 5.2 per nm² at 2.88–3.45 Å, Te–Sc 1.7 per nm² at 3.15 Å, Te–Ag 1.7 per nm² at 3.28 Å", "structure": {"cell_A": [[3.885, 0.0, 0.0], [0.0, 14.986, 0.0], [0.0, 0.0, 50.4]], "symbols": "Se Ag Sc Se Se Ag Sc Se Se Ag Sc Se Se Ag Sc Se Se Ag Sc Se Se Ag Sc Se Se Ag Sc Se Se Ag Sc Se Se Ag Sc Se Se Ag Sc Se Se Ag Sc Se Se Ag Sc Se Se Ag Sc Se Se Ag Sc Se Se Ag Sc Se Te Hf Te Hf Hf Hf Te Hf Te Te Hf Te Hf Hf Hf Te Hf Te Te Hf Te Hf Hf Hf Te Hf Te Te Hf Te Hf Hf Hf Te Hf Te", "substrate_atoms": 60, "positions_from_the_learned_potential_A": [[1.94, 11.6, 6.84], [0.01, 2.42, 7.94], [0.0, 10.14, 7.87], [3.88, 14.81, 8.19], [1.94, 8.29, 8.44], [1.94, 5.84, 9.31], [1.94, 13.13, 8.97], [1.94, 3.06, 9.62], [0.0, 11.53, 10.09], [3.88, 8.64, 10.53], [3.88, 1.13, 10.59], [3.88, 5.88, 11.28], [1.94, 14.54, 11.44], [1.94, 11.71, 12.11], [1.94, 4.23, 12.13], [1.94, 8.93, 12.67], [0.0, 2.54, 12.97], [-0.0, 14.74, 13.56], [0.0, 7.25, 13.56], [3.89, 11.95, 14.15], [1.94, 5.56, 14.45], [1.94, 2.78, 15.04], [1.94, 10.27, 15.04], [1.94, 14.97, 15.63], [0.0, 8.59, 15.93], [-0.0, 5.8, 16.52], [-0.0, 13.29, 16.52], [3.89, 3.01, 17.11], [1.94, 11.61, 17.41], [1.94, 8.82, 18.0], [1.94, 1.33, 18.0], [1.94, 6.03, 18.59], [0.0, 14.63, 18.89], [-0.0, 11.84, 19.48], [-0.0, 4.35, 19.48], [3.89, 9.05, 20.07], [1.94, 2.66, 20.37], [1.94, 14.86, 20.96], [1.94, 7.37, 20.96], [1.94, 12.08, 21.55], [0.0, 5.69, 21.85], [-0.0, 2.9, 22.44], [-0.0, 10.39, 22.44], [3.89, 0.11, 23.03], [1.94, 8.71, 23.33], [2.0, 5.94, 23.9], [1.96, 13.37, 23.97], [1.97, 3.1, 24.43], [0.02, 11.74, 24.78], [3.61, 9.15, 25.5], [0.04, 1.41, 25.46], [0.09, 6.28, 25.88], [1.98, 14.75, 26.27], [3.36, 11.68, 28.74], [2.0, 4.36, 26.72], [2.12, 9.46, 27.76], [0.06, 2.87, 27.7], [1.37, 13.63, 28.57], [0.14, 7.65, 28.11], [2.06, 5.89, 28.89], [3.84, 12.44, 43.56], [3.84, 7.05, 43.12], [1.9, 9.17, 42.82], [1.9, 11.73, 41.47], [1.9, 6.63, 40.96], [3.84, 9.02, 40.6], [3.84, 11.61, 39.28], [1.9, 13.69, 38.63], [1.9, 8.38, 38.49], [1.9, 12.35, 36.05], [1.9, 7.04, 35.91], [3.85, 9.16, 35.34], [3.83, 11.74, 33.94], [3.86, 6.64, 33.64], [1.92, 9.05, 33.18], [1.88, 11.56, 31.76], [3.79, 13.59, 31.07], [3.87, 8.38, 31.14], [1.9, 4.95, 43.56], [1.9, 14.55, 43.12], [3.84, 1.68, 42.82], [3.84, 4.24, 41.47], [3.84, 14.13, 40.96], [1.9, 1.52, 40.6], [1.9, 4.12, 39.28], [3.84, 6.2, 38.63], [3.84, 0.89, 38.49], [3.84, 4.86, 36.05], [3.85, 14.53, 35.91], [1.9, 1.6, 35.19], [1.91, 4.23, 33.98], [1.89, 14.07, 33.47], [3.84, 1.44, 33.0], [3.86, 4.1, 31.81], [1.92, 6.22, 31.41], [1.88, 0.78, 30.9]], "relaxed_positions_A": [[1.94, 11.6, 6.84], [0.01, 2.42, 7.94], [0.0, 10.14, 7.87], [3.88, 14.81, 8.19], [1.94, 8.29, 8.44], [1.94, 5.84, 9.31], [1.94, 13.13, 8.97], [1.94, 3.06, 9.62], [0.0, 11.53, 10.09], [3.88, 8.64, 10.53], [3.88, 1.13, 10.59], [3.88, 5.88, 11.28], [1.94, 14.54, 11.44], [1.94, 11.71, 12.11], [1.94, 4.23, 12.13], [1.94, 8.93, 12.67], [0.0, 2.54, 12.97], [0.0, 14.74, 13.56], [0.0, 7.25, 13.56], [3.89, 11.95, 14.15], [1.94, 5.56, 14.45], [1.94, 2.78, 15.04], [1.94, 10.27, 15.04], [1.94, 14.97, 15.63], [0.0, 8.59, 15.93], [0.0, 5.8, 16.52], [0.0, 13.29, 16.52], [3.89, 3.01, 17.11], [1.94, 11.61, 17.41], [1.94, 8.82, 18.0], [1.94, 1.33, 18.0], [1.94, 6.03, 18.59], [0.0, 14.63, 18.89], [0.0, 11.84, 19.48], [0.0, 4.35, 19.48], [3.89, 9.05, 20.07], [1.94, 2.66, 20.37], [1.94, 14.86, 20.96], [1.94, 7.37, 20.96], [1.94, 12.08, 21.55], [0.0, 5.69, 21.85], [0.0, 2.9, 22.44], [0.0, 10.39, 22.44], [3.89, 0.11, 23.03], [1.94, 8.71, 23.33], [1.98, 5.95, 23.88], [1.96, 13.36, 23.95], [1.97, 3.11, 24.42], [0.02, 11.74, 24.81], [3.59, 9.15, 25.47], [0.04, 1.42, 25.44], [0.08, 6.29, 25.88], [1.98, 14.77, 26.27], [3.36, 11.68, 28.68], [2.0, 4.37, 26.7], [2.13, 9.46, 27.78], [0.06, 2.88, 27.7], [1.38, 13.64, 28.52], [0.15, 7.65, 28.1], [2.06, 5.9, 28.9], [3.84, 12.43, 43.57], [3.84, 7.04, 43.12], [1.89, 9.16, 42.82], [1.9, 11.72, 41.48], [1.89, 6.62, 40.97], [3.84, 9.0, 40.6], [3.84, 11.6, 39.29], [1.89, 13.68, 38.63], [1.9, 8.37, 38.49], [1.9, 12.34, 36.05], [1.9, 7.03, 35.92], [3.85, 9.15, 35.31], [3.83, 11.74, 33.94], [3.85, 6.62, 33.63], [1.91, 9.11, 33.17], [1.88, 11.59, 31.74], [3.78, 13.6, 30.99], [3.86, 8.41, 31.14], [1.9, 4.94, 43.57], [1.89, 14.53, 43.12], [3.84, 1.67, 42.82], [3.84, 4.23, 41.48], [3.83, 14.11, 40.97], [1.9, 1.51, 40.6], [1.9, 4.1, 39.29], [3.84, 6.19, 38.63], [3.84, 0.87, 38.49], [3.84, 4.85, 36.05], [3.84, 14.52, 35.92], [1.89, 1.6, 35.24], [1.9, 4.16, 33.96], [1.89, 14.08, 33.48], [3.83, 1.5, 33.07], [3.85, 4.09, 31.8], [1.91, 6.2, 31.4], [1.87, 0.82, 30.93]], "largest_force_eV_per_A": 0.023}, "notes_on_the_results": {"warnings": ["AgScSe₂'s bare levels, and so the dipole, are those of its partly filled plane, and may be far from a real surface's. So may the line-up, where the crystals hardly bond.", "The Fermi level has reached r²SCAN's own valence band, whose carriers hold it back, so the barriers are less sure. The edges are read just behind the relaxed atoms.", "A negative barrier's size isn't reliable, since the edges were corrected after the charge had settled, and the k-mesh misses the band's extremum. It means that there is little or no barrier, and that the other is about the gap.", "The joined cell has rearranged, moving an atom of Ag in AgScSe₂ by 3.1 Å, and another search could end elsewhere.", "The crystals have begun to react or mix, and the values include that. These atoms have lost at least half of their shortest bonds to their own crystal, and are bonded to the other: 2 Ag of AgScSe₂ (from Se to Hf).", "Alone, the slab of AgScSe₂ has rearranged, moving an atom of Ag by 3.8 Å. Its bare levels are that slab's, and the work is measured against it."]}, "run_times": ["structure search with the learned potential PET-MAD and D3 (96 atoms): 216 s on 16 vCPUs (AMD EPYC).", "r²SCAN+rVV10 potentials and edges of a bulk crystal in our DFT code (4 atoms): 3 s on 16 vCPUs (AMD EPYC).", "HSE06 band edges of a bulk crystal in our DFT code (4 atoms): 14 s on 16 vCPUs (AMD EPYC).", "r²SCAN+rVV10 relaxation of a slab in our DFT code, 3 runs (36 to 96 atoms): 58 to 412 s each on 16 vCPUs (AMD EPYC, Intel Xeon).", "r²SCAN+rVV10 single point of a slab in our DFT code, 3 runs (36 to 96 atoms): 68 to 236 s each on 16 vCPUs (AMD EPYC)."]}